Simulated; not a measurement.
{"series": "Single impacts of Ar on bare α-Al₂O₃(0001), along the normal, aimed at a point 0.1 Å from the highest Al atom", "what_changes": "the impact's energy", "about": "These values are gathered from the members' own records, and the series may have further members that aren't given here. A pair of members is compared in the methods that have both. The methods disagree on it if two put it in opposite orders, each by more than any stated margin, and it's otherwise too close to tell if one is within that margin. Signs are counted likewise. A percentage is null where the mean size is within the margin. Agreement between methods doesn't show that they're right.", "quantities": [{"quantity": "the share of its energy that the projectile takes away, in %", "methods_and_checks": ["Each value is from one trajectory of a neutral atom into a slab at rest, by Born–Oppenheimer dynamics in VASP in the functional that is named. It hasn't been checked against measurements. The periodic cells are small, which can change what leaves and the damage. Such cells were tested against much larger ones with Ar, on a learned potential. Where either cell lost an atom off its top, both lost as many in about 70%. The counts of broken bonds differed by 28% of their mean. Bonds are judged by distance."], "members": [{"member": "25 eV", "note": "In r²SCAN: The Ar is reflected, and keeps 1.78 eV (7.1% of its energy). Nothing else leaves within 232 fs. No bond is left broken or new.", "r²SCAN": 7.1}, {"member": "50 eV", "note": "In r²SCAN: The Ar is reflected, and keeps 2.47 eV (4.9% of its energy). Nothing else leaves within 188 fs. No bond is left broken or new.", "r²SCAN": 4.9}]}, {"quantity": "the projectile's greatest depth beneath the host's highest atom, in Å", "methods_and_checks": ["Each value is from one trajectory of a neutral atom into a slab at rest, by Born–Oppenheimer dynamics in VASP in the functional that is named. It hasn't been checked against measurements."], "members": [{"member": "25 eV", "r²SCAN": -1.13}, {"member": "50 eV", "r²SCAN": -0.89}]}, {"quantity": "the greatest kinetic energy of any of the slab's atoms, in eV", "methods_and_checks": ["Each value is from one trajectory of a neutral atom into a slab at rest, by Born–Oppenheimer dynamics in VASP in the functional that is named. It hasn't been checked against measurements."], "members": [{"member": "25 eV", "r²SCAN": 17.88}, {"member": "50 eV", "r²SCAN": 38.52}]}, {"quantity": "the potential energy at the step with the greatest force on the projectile, in eV", "methods_and_checks": ["Single points in VASP on structures from one r²SCAN trajectory for each member, counted from the slab at rest and the projectile far away. All the methods share those structures, and what an impact leaves is partly chance, so their agreement doesn't make a jump between members a trend. No such energy has been checked against a measurement."], "members": [{"member": "25 eV", "r²SCAN": 12.54, "r²SCAN+rVV10": 12.38, "PBEsol": 12.18, "RPBE": 13.27}, {"member": "50 eV", "r²SCAN": 23.79, "r²SCAN+rVV10": 23.62, "PBEsol": 23.23, "RPBE": 24.52}], "agreement": {"margin": 0.2, "all methods": {"on_each_member's_sign": {"agree": 2, "disagree": 0}, "on_each_pair's_order": {"agree": 1, "disagree": 0}}, "r²SCAN+rVV10 against r²SCAN": {"on_each_member's_sign": {"agree": 2, "disagree": 0}, "on_each_pair's_order": {"agree": 1, "disagree": 0}, "mean_difference": -0.165, "mean_absolute_difference_as_percent_of_the_mean_size": 0.9, "mean_absolute_difference_in_changes_between_members_as_percent_of_their_mean_size": 0.1}, "PBEsol against r²SCAN": {"on_each_member's_sign": {"agree": 2, "disagree": 0}, "on_each_pair's_order": {"agree": 1, "disagree": 0}, "mean_difference": -0.46, "mean_absolute_difference_as_percent_of_the_mean_size": 2.5, "mean_absolute_difference_in_changes_between_members_as_percent_of_their_mean_size": 1.8}, "RPBE against r²SCAN": {"on_each_member's_sign": {"agree": 2, "disagree": 0}, "on_each_pair's_order": {"agree": 1, "disagree": 0}, "mean_difference": 0.73, "mean_absolute_difference_as_percent_of_the_mean_size": 4.0, "mean_absolute_difference_in_changes_between_members_as_percent_of_their_mean_size": 0.0}}}]}